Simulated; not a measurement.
{"formula": "Cs2PaAt6", "space_group": "Fm-3m", "property": "magnetic ordering temperature, exchange couplings and magnons", "method": {"name": "r²SCAN+rVV10 fit to collinear orders' energies, with a classical Monte Carlo", "program": "The DFT code and UppASD 6.0.2", "known_error": "Our tests had too few crystals with such spins to give its error."}, "notes": ["The couplings are from the energies of collinear orders, with the relaxed crystal held. 8 runs were made, in cells of up to 36 atoms. The k-meshes have 6 to 18 points.", "The Curie–Weiss temperature is much rougher than an ordering temperature, and can have the wrong sign where couplings compete.", "With the same couplings, quantum spins S would have mean-field and Curie–Weiss temperatures (S + 1)/S times as large as these classical ones.", "The remaining notes are on the crystal's structure and ground state.", "Nearly all the compounds of At from which the hull is built are copies of like elements' compounds, so a missing competing phase is likelier than usual.", "Few compounds of Pa have been made, so a missing competing phase is likelier than usual.", "Spin–orbit coupling, left out unless a result names it, is strong in At. In our r²SCAN tests it raised four astatides' formation energies by 0.2 eV per At atom, lowered KAtF₄'s by as much, and narrowed the astatides' gaps by up to 0.9 eV.", "A partly filled 5f shell has several states in r²SCAN, and a calculation can end in one that is up to 0.1 eV per atom above the lowest, with another gap and another ranking of the magnetic orders.", "With moments on an open 5f shell, the gap in r²SCAN+rVV10 was typically one to two thirds of HSE06's in our tests, both without spin–orbit coupling, which may narrow them.", "With spin–orbit coupling a gap in r²SCAN+rVV10 is usually too narrow, so it needn't be nearer the real one than the gap without.", "r²SCAN+rVV10 can choose the wrong magnetic order, or give one to a crystal that really has none."], "caution": "Some of these results are doubtful; see the notes after them.", "structure": {"cell": {"a": 12.153}, "sites": [["Cs", "8c", 0.25, 0.25, 0.25], ["Pa", "4a", 0, 0, 0], ["At", "24e", 0.2563, 0, 0]], "relaxed_in": "r²SCAN+rVV10", "starting_structure": "a guess, made by putting other elements into another crystal's structure, with its cell estimated from like compounds, by learned potentials and a fit to DFT's volumes"}, "values": {"neel_temperature_K": null}, "ground_state": {"method": "r²SCAN+rVV10", "program": "dft", "energy_above_hull_meV_per_atom": 0, "magnetic_order": "antiferromagnetic"}, "notes_on_the_results": {"notes": ["Because of the f moments of Pa, none of the figures below is given as a value.", "They are fitted to E = −Σ J e·e over pairs of unit vectors, so a positive J favours parallel spins. There is 1 coupling, out to 8.6 Å, which takes in those of longer bonds. The fit misses the energies by 0.01 meV per spin, where those energies span 1.2 meV per spin. The spins are Pa 1.0 μB, by the orders' net moments. Spin–orbit coupling is left out, and the functional describes the f moments of Pa badly, so what follows may be far from the truth.", "The chief couplings in meV, each with the first atom's number of such neighbours and how their spins lie: Pa–Pa −0.14 (12 at 8.59 Å, 67% opposed).", "All of one atom's couplings add up to: Pa +0.58 meV. In such a sum each counts as positive where it favours this order. In the model, parallel spins lie 1.2 meV per spin above this order, with the structure held.", "In the model this order is stable against every small turn, so no spiral, canting or other order lies lower.", "In a classical Monte Carlo (UppASD) it orders at 0.75 K, against 2.2 K in mean field. In two directions or three the order has next to no stiffness against a slow twist, since its couplings are weak there, or cancel. The Monte Carlo's figure then rests on what little holds the order together, and on the shape of the sample that was simulated, so it isn't given as a value. Whether and where the real crystal orders would also depend on quantum fluctuations and on the anisotropy, which is left out. The Curie–Weiss temperature is −6.7 K for these classical spins.", "Magnons, by UppASD's linear spin-wave theory without anisotropy: their band is 2.3 meV wide, and long waves travel at 2.1 km/s in the fastest direction. The long waves' speed in the slowest direction couldn't be settled. But the long waves depend too much on distant couplings for that to be given as a value.", "The remaining notes are on the crystal's structure and ground state.", "The ground state's moments on protactinium are the spins alone, without the orbital moments that spin–orbit coupling brings. The real moments on protactinium, and their order, may be quite different, or they may vanish.", "The spins lie 8.6 Å or more apart and hardly couple, so they would be paramagnetic at all but the lowest temperatures.", "The ground state's band edges weren't searched for again with spin–orbit coupling, so its gap with that may be too wide."]}, "run_times": {"this_property": ["r²SCAN+rVV10 single point, 4 runs (18 atoms, spin-polarised): from 59 s to 1.9 min (both of those: 18 k-points) on 4 vCPUs, summing to 5.9 min.", "r²SCAN+rVV10 single point, 4 runs (36 atoms, spin-polarised): from 60 s (9 k-points) to 3.4 min (6 k-points) on 16 vCPUs (Intel Xeon), summing to 7.8 min.", "UppASD, classical Heisenberg Monte Carlo temperature scan with the model's ground state and spin waves (2 spins and 12 couplings per cell, supercells of some thousands of spins): 16 s on 16 vCPUs (Intel Xeon).", "Together these used 2.5 vCPU-hours."]}}